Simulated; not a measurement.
{"material": "P4₂/mnm TaO₂(100) on Pmn2₁ Ag₃PS₄(010)", "family": "metals on semiconductors and insulators", "design": {"substrate": "Ag3PS4", "film": "TaO2", "fit": 1}, "method": "One abrupt interface between two stoichiometric slabs in vacuum, at 0 K, with the film strained to the substrate. Indices are on the axes of each space group's standard setting. Each crystal was relaxed beforehand in r²SCAN+rVV10 in VASP. The learned potential PET-MAD ranked its faces and endings, and with D3 chose the arrangement, and but for magnetic metals and some other magnets set the film's thinning and inner displacements and each slab's far face, which DFT holds as they are. r²SCAN+rVV10 in our DFT code (PAW, 480 eV, dipole correction) relaxed up to 6 Å on each side of the interface, and the same atoms of each slab alone, for up to three pairs of endings. The values are those of the pair with the highest work of separation less the cost of its two cuts, which is the potential's less what the bare slabs gain in DFT. Band edges are those of the unstrained bulk crystals in HSE06, plus any spin–orbit shift from r²SCAN in VASP, lined up by the atoms' potentials in each slab's middle, and followed to the interface along any field there.", "check_against_measurements": {"summary": "The barriers were compared with published measurements on 249 pairs, whatever face was measured and with a pair's two barriers related by its measured gap, and were 0.45 eV off for electrons and 0.53 for holes (root mean square), with the largest misses on wide gaps. Their differences between two substrates under one metal beat predicting none, though for electrons only narrowly without the gaps of over 5 eV, but those between two metals on one substrate didn't: they were 0.44 eV off against 0.38, though 70% of those measured at 0.2 eV or more had the right sign. The works were compared with those of 62 pairs, mostly from liquid drops on ceramics or glass and then raised by 28% (the median by which the solid metals' calculated surface energies exceed their liquids' measured surface tensions), and were 0.76 J/m² too high on average, most of all on nitrides, SiC and diamond, and their differences were worse than predicting none (1.04 against 0.54 J/m²). The dipole is unchecked. Where two metals' barriers were calculated to differ by 0.65 eV or more, the measured difference was typically a third of that, so a ranking of metals is the calculation's, and may not hold in real contacts. The 25 electron barriers that were calculated at 0.6 eV or less, with 1.5 eV or more for holes, were 0.5 eV too low on average. About a fifth of the library was added after this comparison: most of its magnets, ordered alloys and semimetals, every crystal of over 24 atoms, and those with Pr, Nd or a noble gas. Eleven electron barriers with those metals, seven of them Cr's, were then 0.77 eV off, or 0.43 without Cr on BN, which was 2.2 eV too low. Three more were stopped unfinished.", "properties": {"electron barrier": {"bar": "missed, with an error in a change of substrate of 0.63 eV, against a bar of 0.40 and 1.31 for predicting no change", "least_change_taken_as_resolved": "0.65 eV"}, "hole barrier": {"bar": "missed, with an error in a change of substrate of 0.80 eV, against a bar of 0.40 and 1.71 for predicting no change", "least_change_taken_as_resolved": "0.8 eV"}}, "failed": {"a barrier's change between two metals on one substrate": "an error of 0.44 eV, against a bar of 0.40 and 0.38 for predicting no change", "work of separation": "an error in a change of 1.04 J/m², against a bar of 0.45 and 0.54 for predicting no change"}}, "known_limit": "Against measurements of liquid metals on crystals with a gap, this method's works of separation did worse than predicting no change. They are those of ideal, clean faces, and can be many times the measured ones, above all on diamond, SiC and nitrides.", "warnings": ["Nothing tests how far the two crystals would react in time, or whether this interface could be grown. Other faces, endings or oxygen contents can give very different values."], "caution": "Some of these results are doubtful; see the notes after them.", "substrate": {"formula": "Ag3PS4", "space_group": "Pmn2_1", "lattice_lengths_A": [7.557, 6.855, 6.489], "face": "(010)", "cells_in_the_ending": 1, "outer_planes_before_relaxing": "S₂, Ag₂ at 0.3 Å, PS at 1.0 Å, Ag at 1.4 Å", "on_the_relaxed_bare_face": "each element's outermost atom lies at a depth of 0.0 Å for S, 1.0 Å for Ag and 1.0 Å for P", "hse06_gap_eV": 2.3, "r2scan_rvv10_gap_without_spin_orbit_coupling_eV": 1.55, "spin_orbit_coupling_included": true, "bare_ionisation_energy_eV": 6.17, "bare_electron_affinity_eV": 3.88}, "film": {"formula": "TaO2", "space_group": "P4_2/mnm", "lattice_lengths_A": [4.948, 4.948, 2.853], "face": "(100)", "cells_in_the_ending": 1, "outer_planes_before_relaxing": "O, Ta at 1.1 Å, O at 2.1 Å, O at 2.5 Å", "on_the_relaxed_bare_face": "each element's outermost atom lies at a depth of 0.0 Å for O and 1.4 Å for Ta", "note": "The lattice lengths are the unstrained crystal's, and the bare levels the strained film's.", "bare_work_function_eV": 4.57}, "fit": "7 cells of TaO₂(100) on 2 of Ag₃PS₄(010), with [012] along [100], in 98.1 Å² and 233 atoms; the film is strained by +0.1% and −0.8% in the plane and +0.6% along its normal", "values": {"electron_barrier_eV": 1.04, "hole_barrier_eV": 1.25, "work_of_separation_J_per_m2": 0.51, "shortest_distance_across_A": 2.38, "interface_dipole_eV": -0.35}, "standard_errors": {}, "definitions": {"electron_barrier_eV": "The substrate's conduction edge less the Fermi level.", "hole_barrier_eV": "The Fermi level less the substrate's valence edge.", "work_of_separation_J_per_m2": "The energy to part the interface into two relaxed slabs, with the film still strained.", "shortest_distance_across_A": "The shortest distance between an atom of the substrate and one of the film.", "interface_dipole_eV": "How far joining raises the film's levels against the substrate's, from where a common vacuum level puts them."}, "search": ["the learned potential PET-MAD, with D3's dispersion, relaxed 32 placings, and has a work of separation of 0.50 J/m² for this one", "Ag₃PS₄ ends, before relaxing and in one cell of its face, in S₂, Ag₂ at 0.3 Å, PS at 1.0 Å, Ag at 1.4 Å", "TaO₂ ends, before relaxing and in one cell of its face, in O, Ta at 1.1 Å, O at 2.1 Å, O at 2.5 Å"], "other_endings": [], "bonding": "shortest distance across 2.38 Å (O–Ag, the film's atom first); contacts within 1.17 times their covalent radii and 0.7 Å of both atoms' shortest: O–Ag 1.0 per nm² at 2.38 Å, Ta–S 7.1 per nm² at 2.66–3.18 Å", "structure": {"cell_A": [[0.0, 7.557, 0.0], [-12.977, 0.0, 0.0], [0.0, 0.0, 53.76]], "symbols": "S S Ag Ag P S Ag S S Ag S P Ag Ag S S S S Ag Ag P S Ag S S Ag S P Ag Ag S S S S Ag Ag P S Ag S S Ag S P Ag Ag S S S S Ag Ag P S Ag S S Ag S P Ag Ag S S S S Ag Ag P S Ag S S Ag S P Ag Ag S S S S Ag Ag P S Ag S S Ag S P Ag Ag S S S S Ag Ag P S Ag S S Ag S P Ag Ag S S S S Ag Ag P S Ag S S Ag S P Ag Ag S S O Ta O O Ta O O Ta O O Ta O O Ta O O Ta O O Ta O O Ta O O Ta O O Ta O O Ta O O Ta O O Ta O O Ta O O Ta O O Ta O O Ta O O Ta O O Ta O O Ta O O Ta O O Ta O O Ta O O Ta O O Ta O O Ta O O Ta O O Ta O O Ta O O Ta O O Ta O O Ta O O Ta O O Ta O O Ta O", "substrate_atoms": 128, "positions_from_the_learned_potential_A": [[-0.43, 2.12, 7.42], [-0.43, 5.45, 7.43], [-2.63, 1.74, 8.4], [-2.64, 5.8, 8.41], [-6.31, 3.78, 8.46], [-4.26, 3.77, 8.46], [-0.17, 0.01, 8.88], [-4.0, 7.56, 9.47], [-0.71, 3.78, 10.36], [-3.37, 3.78, 10.86], [-1.02, 7.55, 11.29], [-3.07, 7.56, 11.32], [-6.16, 2.18, 11.97], [-6.16, 5.37, 11.97], [-3.71, 1.68, 12.33], [-3.71, 5.88, 12.33], [-0.47, 2.1, 14.45], [-0.47, 5.45, 14.45], [-2.91, 1.69, 14.77], [-2.91, 5.87, 14.77], [-6.32, 3.78, 15.48], [-4.28, 3.78, 15.5], [-0.02, 0.0, 15.81], [-3.94, 0.0, 16.29], [-0.7, 3.78, 17.34], [-3.27, 3.78, 17.82], [-1.04, 0.0, 18.14], [-3.08, 0.0, 18.16], [-6.15, 2.09, 18.86], [-6.15, 5.47, 18.86], [-3.71, 1.68, 19.18], [-3.71, 5.88, 19.18], [-0.47, 2.1, 21.31], [-0.47, 5.45, 21.31], [-2.91, 1.69, 21.63], [-2.91, 5.87, 21.63], [-6.32, 3.78, 22.33], [-4.28, 3.78, 22.35], [-0.02, 0.0, 22.67], [-3.94, 0.0, 23.15], [-0.7, 3.78, 24.19], [-3.27, 3.78, 24.67], [-1.04, 0.0, 24.99], [-3.08, 0.0, 25.01], [-6.15, 2.09, 25.72], [-6.15, 5.47, 25.72], [-3.71, 1.68, 26.03], [-3.71, 5.88, 26.03], [-0.47, 2.1, 28.16], [-0.47, 5.45, 28.16], [-3.01, 1.52, 28.44], [-3.01, 6.17, 28.54], [-6.25, 3.78, 29.12], [-4.18, 3.87, 29.08], [-0.49, 0.04, 29.37], [-3.46, 0.71, 30.89], [-0.52, 3.58, 31.13], [-3.16, 3.45, 31.39], [-0.56, 6.89, 31.75], [-2.43, 7.28, 32.37], [-5.61, 1.64, 31.73], [-5.85, 5.53, 32.2], [-2.14, 0.76, 34.13], [-3.55, 5.61, 32.9], [-6.92, 2.12, 7.42], [-6.92, 5.45, 7.43], [-9.12, 1.74, 8.4], [-9.13, 5.8, 8.41], [-12.8, 3.78, 8.46], [-10.75, 3.77, 8.46], [-6.66, 0.01, 8.88], [-10.49, 7.56, 9.47], [-7.2, 3.78, 10.36], [-9.86, 3.78, 10.86], [-7.51, 7.55, 11.29], [-9.56, 7.56, 11.32], [-12.65, 2.18, 11.97], [-12.65, 5.37, 11.97], [-10.2, 1.68, 12.33], [-10.2, 5.88, 12.33], [-6.96, 2.1, 14.45], [-6.96, 5.45, 14.45], [-9.4, 1.69, 14.77], [-9.4, 5.87, 14.77], [-12.81, 3.78, 15.48], [-10.77, 3.78, 15.5], [-6.51, 0.0, 15.81], [-10.43, 0.0, 16.29], [-7.19, 3.78, 17.34], [-9.75, 3.78, 17.82], [-7.53, 0.0, 18.14], [-9.57, 0.0, 18.16], [-12.64, 2.09, 18.86], [-12.64, 5.47, 18.86], [-10.2, 1.68, 19.18], [-10.2, 5.88, 19.18], [-6.96, 2.1, 21.31], [-6.96, 5.45, 21.31], [-9.4, 1.69, 21.63], [-9.4, 5.87, 21.63], [-12.81, 3.78, 22.33], [-10.77, 3.78, 22.35], [-6.51, 0.0, 22.67], [-10.43, 0.0, 23.15], [-7.19, 3.78, 24.19], [-9.75, 3.78, 24.67], [-7.53, 0.0, 24.99], [-9.57, 0.0, 25.01], [-12.64, 2.09, 25.72], [-12.64, 5.47, 25.72], [-10.2, 1.68, 26.03], [-10.2, 5.88, 26.03], [-6.96, 2.1, 28.16], [-6.96, 5.45, 28.16], [-9.47, 1.59, 28.51], [-9.54, 6.19, 28.55], [-12.78, 3.79, 29.19], [-10.71, 3.9, 29.19], [-5.48, 0.01, 28.6], [-10.31, 0.31, 30.59], [-6.94, 3.59, 31.08], [-9.47, 3.31, 31.35], [-7.19, 7.23, 31.02], [-8.89, 7.47, 32.05], [-12.14, 1.56, 31.68], [-11.75, 4.95, 32.29], [-8.61, 1.32, 33.51], [-9.6, 5.76, 33.05], [-0.33, 0.27, 46.34], [-12.05, 1.07, 45.1], [-2.73, 2.39, 44.41], [-0.06, 1.94, 43.74], [-1.87, 1.63, 42.71], [-1.83, 3.47, 41.74], [-0.87, 0.75, 41.28], [-12.09, 1.11, 40.24], [-2.91, 2.52, 39.25], [-0.11, 2.04, 38.86], [-1.83, 1.72, 37.79], [-1.87, 3.41, 36.61], [-0.74, 0.7, 36.49], [-12.1, 1.21, 35.32], [-3.81, 3.14, 33.86], [-11.45, 2.43, 46.34], [-10.19, 3.23, 45.1], [-0.88, 4.55, 44.41], [-11.18, 4.1, 43.74], [-0.02, 3.79, 42.71], [-12.95, 5.63, 41.74], [-12.0, 2.91, 41.28], [-10.23, 3.27, 40.24], [-1.06, 4.72, 39.24], [-11.29, 4.22, 38.74], [-0.16, 3.73, 37.77], [-12.88, 5.6, 36.88], [-12.03, 3.02, 36.31], [-10.33, 3.13, 35.19], [-1.18, 4.86, 34.49], [-2.18, 5.67, 46.34], [-0.92, 6.47, 45.1], [-4.58, 0.23, 44.41], [-1.91, 7.34, 43.74], [-3.73, 7.03, 42.71], [-3.68, 1.31, 41.74], [-2.73, 6.14, 41.28], [-0.96, 6.5, 40.24], [-4.76, 0.38, 39.21], [-2.04, 7.39, 38.77], [-3.82, 6.94, 37.74], [-3.59, 1.23, 36.79], [-2.75, 6.07, 36.24], [-0.88, 6.43, 35.44], [-5.37, 0.98, 33.94], [-5.89, 1.35, 46.34], [-4.63, 2.15, 45.1], [-8.29, 3.47, 44.41], [-5.62, 3.02, 43.74], [-7.44, 2.71, 42.71], [-7.39, 4.55, 41.74], [-6.43, 1.83, 41.28], [-4.67, 2.19, 40.24], [-8.47, 3.62, 39.23], [-5.75, 3.13, 38.72], [-7.56, 2.66, 37.76], [-7.4, 4.57, 36.86], [-6.46, 2.04, 36.2], [-4.57, 2.11, 35.42], [-8.52, 3.66, 34.57], [-4.04, 3.51, 46.34], [-2.78, 4.31, 45.1], [-6.44, 5.63, 44.41], [-3.77, 5.18, 43.74], [-5.58, 4.87, 42.71], [-5.54, 6.71, 41.74], [-4.58, 3.99, 41.28], [-2.82, 4.35, 40.24], [-6.61, 5.78, 39.23], [-3.83, 5.18, 38.78], [-5.57, 5.0, 37.73], [-5.56, 6.8, 36.63], [-4.68, 4.04, 36.18], [-2.96, 4.27, 35.14], [-6.84, 6.05, 34.4], [-7.75, 6.75, 46.34], [-6.48, 7.55, 45.1], [-10.15, 1.31, 44.41], [-7.47, 0.86, 43.74], [-9.29, 0.55, 42.71], [-9.25, 2.39, 41.74], [-8.29, 7.22, 41.28], [-6.52, 0.03, 40.24], [-10.3, 1.44, 39.24], [-7.49, 0.94, 38.76], [-9.3, 0.57, 37.73], [-9.28, 2.36, 36.72], [-8.33, 7.21, 36.21], [-6.55, 0.24, 35.24], [-11.57, 2.4, 33.89], [-9.6, 4.59, 46.34], [-8.34, 5.39, 45.1], [-12.0, 6.71, 44.41], [-9.33, 6.26, 43.74], [-11.14, 5.95, 42.71], [-11.1, 0.23, 41.74], [-10.14, 5.07, 41.28], [-8.38, 5.42, 40.24], [-12.16, 6.86, 39.21], [-9.37, 6.27, 38.76], [-11.05, 6.03, 37.74], [-11.05, 0.23, 36.7], [-10.18, 5.01, 36.17], [-8.32, 5.34, 35.33], [-12.32, 7.02, 34.51]], "relaxed_positions_A": [[-0.43, 2.12, 7.42], [-0.43, 5.45, 7.43], [-2.63, 1.74, 8.4], [-2.64, 5.8, 8.41], [-6.31, 3.78, 8.46], [-4.26, 3.77, 8.46], [-0.17, 0.01, 8.88], [-4.0, 7.56, 9.47], [-0.71, 3.78, 10.36], [-3.37, 3.78, 10.86], [-1.02, 7.55, 11.29], [-3.07, 7.56, 11.32], [-6.16, 2.18, 11.97], [-6.16, 5.37, 11.97], [-3.71, 1.68, 12.33], [-3.71, 5.88, 12.33], [-0.47, 2.1, 14.45], [-0.47, 5.45, 14.45], [-2.91, 1.69, 14.77], [-2.91, 5.87, 14.77], [-6.32, 3.78, 15.48], [-4.28, 3.78, 15.5], [-0.02, 0.0, 15.81], [-3.94, 0.0, 16.29], [-0.7, 3.78, 17.34], [-3.27, 3.78, 17.82], [-1.04, 0.0, 18.14], [-3.08, 0.0, 18.16], [-6.15, 2.09, 18.86], [-6.15, 5.47, 18.86], [-3.71, 1.68, 19.18], [-3.71, 5.88, 19.18], [-0.47, 2.1, 21.31], [-0.47, 5.45, 21.31], [-2.91, 1.69, 21.63], [-2.91, 5.87, 21.63], [-6.32, 3.78, 22.33], [-4.28, 3.78, 22.35], [-0.02, 0.0, 22.67], [-3.94, 0.0, 23.15], [-0.7, 3.78, 24.19], [-3.27, 3.78, 24.67], [-1.04, 0.0, 24.99], [-3.08, 0.0, 25.01], [-6.15, 2.09, 25.72], [-6.15, 5.47, 25.72], [-3.71, 1.68, 26.03], [-3.71, 5.88, 26.03], [-0.47, 2.1, 28.16], [-0.47, 5.45, 28.16], [-3.07, 1.33, 28.6], [-3.1, 6.12, 28.61], [-6.24, 3.77, 29.11], [-4.18, 3.73, 28.94], [-0.75, -0.01, 29.44], [-3.26, 1.62, 31.38], [-0.45, 3.82, 31.09], [-2.99, 4.55, 31.05], [-0.5, 7.41, 31.88], [-2.35, 7.87, 32.58], [-5.68, 1.42, 31.68], [-5.54, 5.65, 32.0], [-1.96, 1.19, 34.42], [-3.4, 6.08, 33.05], [-6.92, 2.12, 7.42], [-6.92, 5.45, 7.43], [-9.12, 1.74, 8.4], [-9.13, 5.8, 8.41], [-12.8, 3.78, 8.46], [-10.75, 3.77, 8.46], [-6.66, 0.01, 8.88], [-10.49, 7.56, 9.47], [-7.2, 3.78, 10.36], [-9.86, 3.78, 10.86], [-7.51, 7.55, 11.29], [-9.56, 7.56, 11.32], [-12.65, 2.18, 11.97], [-12.65, 5.37, 11.97], [-10.2, 1.68, 12.33], [-10.2, 5.88, 12.33], [-6.96, 2.1, 14.45], [-6.96, 5.45, 14.45], [-9.4, 1.69, 14.77], [-9.4, 5.87, 14.77], [-12.81, 3.78, 15.48], [-10.77, 3.78, 15.5], [-6.51, 0.0, 15.81], [-10.43, 0.0, 16.29], [-7.19, 3.78, 17.34], [-9.75, 3.78, 17.82], [-7.53, 0.0, 18.14], [-9.57, 0.0, 18.16], [-12.64, 2.09, 18.86], [-12.64, 5.47, 18.86], [-10.2, 1.68, 19.18], [-10.2, 5.88, 19.18], [-6.96, 2.1, 21.31], [-6.96, 5.45, 21.31], [-9.4, 1.69, 21.63], [-9.4, 5.87, 21.63], [-12.81, 3.78, 22.33], [-10.77, 3.78, 22.35], [-6.51, 0.0, 22.67], [-10.43, 0.0, 23.15], [-7.19, 3.78, 24.19], [-9.75, 3.78, 24.67], [-7.53, 0.0, 24.99], [-9.57, 0.0, 25.01], [-12.64, 2.09, 25.72], [-12.64, 5.47, 25.72], [-10.2, 1.68, 26.03], [-10.2, 5.88, 26.03], [-6.96, 2.1, 28.16], [-6.96, 5.45, 28.16], [-9.45, 1.54, 28.53], [-9.47, 6.12, 28.58], [-12.75, 3.8, 29.13], [-10.66, 3.84, 29.06], [-5.45, -0.01, 28.78], [-10.28, 0.54, 30.75], [-6.83, 3.65, 31.1], [-9.33, 4.19, 31.14], [-7.24, 7.17, 30.97], [-8.83, 7.58, 32.13], [-11.93, 2.0, 31.9], [-11.87, 5.33, 32.3], [-8.37, 1.36, 33.62], [-9.61, 5.89, 33.1], [-0.16, 0.45, 46.49], [-11.88, 1.25, 45.25], [-2.56, 2.57, 44.55], [0.11, 2.12, 43.88], [-1.7, 1.81, 42.86], [-1.66, 3.65, 41.89], [-0.7, 0.93, 41.43], [-11.92, 1.28, 40.38], [-2.73, 2.68, 39.41], [0.06, 2.24, 39.03], [-1.65, 1.9, 37.94], [-1.65, 3.61, 36.8], [-0.53, 0.84, 36.71], [-11.94, 1.39, 35.49], [-3.93, 3.52, 33.97], [-11.28, 2.61, 46.49], [-10.02, 3.41, 45.25], [-0.71, 4.73, 44.55], [-11.01, 4.28, 43.88], [0.15, 3.97, 42.86], [-12.78, 5.81, 41.89], [-11.83, 3.08, 41.43], [-10.06, 3.44, 40.38], [-0.87, 4.92, 39.38], [-11.09, 4.37, 38.93], [0.03, 3.92, 37.93], [-12.74, 5.79, 36.97], [-11.79, 3.13, 36.57], [-10.06, 3.24, 35.49], [-0.96, 4.99, 34.6], [-2.01, 5.85, 46.49], [-0.75, 6.64, 45.25], [-4.41, 0.41, 44.55], [-1.74, 7.52, 43.88], [-3.56, 7.21, 42.86], [-3.51, 1.49, 41.89], [-2.56, 6.32, 41.43], [-0.79, 6.68, 40.38], [-4.61, 0.55, 39.34], [-1.91, 7.54, 38.92], [-3.65, 7.11, 37.89], [-3.4, 1.38, 36.95], [-2.56, 6.26, 36.37], [-0.72, 6.6, 35.55], [-5.1, 0.99, 34.22], [-5.72, 1.53, 46.49], [-4.46, 2.33, 45.25], [-8.12, 3.65, 44.55], [-5.45, 3.2, 43.88], [-7.27, 2.89, 42.86], [-7.22, 4.73, 41.89], [-6.26, 2.0, 41.43], [-4.5, 2.36, 40.38], [-8.28, 3.79, 39.35], [-5.48, 3.27, 38.91], [-7.18, 2.98, 37.9], [-7.23, 4.74, 36.84], [-6.19, 2.09, 36.33], [-4.28, 2.34, 35.46], [-8.38, 3.79, 34.62], [-3.87, 3.69, 46.49], [-2.61, 4.49, 45.25], [-6.27, 5.81, 44.55], [-3.59, 5.36, 43.88], [-5.41, 5.05, 42.86], [-5.37, 6.89, 41.89], [-4.41, 4.16, 41.43], [-2.65, 4.52, 40.38], [-6.45, 5.97, 39.36], [-3.66, 5.39, 38.93], [-5.45, 5.11, 37.86], [-5.37, 6.94, 36.73], [-4.39, 4.17, 36.41], [-2.78, 4.5, 35.22], [-6.72, 6.2, 34.43], [-7.58, 6.93, 46.49], [-6.31, 7.72, 45.25], [-9.98, 1.49, 44.55], [-7.3, 1.04, 43.88], [-9.12, 0.73, 42.86], [-9.07, 2.57, 41.89], [-8.12, 7.4, 41.43], [-6.35, 0.21, 40.38], [-10.13, 1.62, 39.35], [-7.33, 1.15, 38.84], [-9.18, 0.64, 37.91], [-8.94, 2.44, 36.91], [-8.14, 7.35, 36.34], [-6.43, 0.31, 35.36], [-11.31, 2.64, 34.1], [-9.43, 4.77, 46.49], [-8.17, 5.56, 45.25], [-11.83, 6.89, 44.55], [-9.16, 6.44, 43.88], [-10.97, 6.13, 42.86], [-10.93, 0.41, 41.89], [-9.97, 5.24, 41.43], [-8.21, 5.6, 40.38], [-12.01, 7.04, 39.34], [-9.18, 6.4, 38.89], [-10.92, 6.19, 37.89], [-10.86, 0.38, 36.8], [-10.02, 5.15, 36.31], [-8.23, 5.5, 35.34], [-12.17, 7.23, 34.6]], "largest_force_eV_per_A": 0.053}, "notes_on_the_results": {"warnings": ["The joined cell has rearranged, moving an atom of S in Ag₃PS₄ by 2.4 Å and an atom of O in TaO₂ by 1.5 Å, and another search could end elsewhere."]}, "run_times": ["structure search with the learned potential PET-MAD and D3 (233 atoms): 1,012 s on 16 vCPUs (AMD EPYC).", "r²SCAN+rVV10 potentials and edges of a bulk crystal in our DFT code (16 atoms): 18 s on 16 vCPUs (Intel Xeon).", "HSE06 band edges of a bulk crystal in our DFT code (16 atoms): 8 s on 16 vCPUs (AMD EPYC).", "r²SCAN+rVV10 relaxation of a slab in our DFT code, 4 runs (105 to 233 atoms): 151 to 3,903 s each on 16 vCPUs (AMD EPYC).", "r²SCAN+rVV10 single point of a slab in our DFT code (233 atoms): 466 s on 60 vCPUs (Intel Xeon).", "r²SCAN+rVV10 single point of a slab in our DFT code, 2 runs (105 to 128 atoms): 167 to 188 s each on 16 vCPUs (AMD EPYC)."]}